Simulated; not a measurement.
{"series": "Selective deposition: Ru(EtCp)₂ [bis(ethylcyclopentadienyl)ruthenium] on a layer of tBuCOOH [pivalic acid] on each surface", "what_changes": "the surface", "about": "These values are gathered from the members' own records, and the series may have further members that aren't given here. A pair of members is compared in the methods that have both. The methods disagree on it if two put it in opposite orders, each by more than any stated margin, and it's otherwise too close to tell if one is within that margin. Signs are counted likewise. A percentage is null where the mean size is within the margin. Agreement between methods doesn't show that they're right.", "quantities": [{"quantity": "the whole precursor's adsorption energy on the full layer, in eV", "methods_and_checks": ["Plane-wave PAW DFT on slabs in the DFT code. Learned potentials proposed the structures, r²SCAN+rVV10 converged them, and any other method is a single point on those. Energies have no zero-point terms. Each member has the fastest of its searched reactions, by transition-state theory at 250 °C and 10 Pa, so the sort can change along the series. A product can fall back until its by-product leaves, or until a further step uses it up, which is assumed to take a second. An H atom that splits off an arriving molecule on a metal is assumed not to return. The layer is one packing in a small periodic cell, on an ideal slab, and a missing molecule repeats in every cell. A real layer has a range of gaps, and boundaries and dirt, and can spread aside to make room. A co-reactant can also change it, as by hydrolysing a silane's remaining ligands. So these numbers don't say whether a real film grows. No barrier in a layer has been checked against a measurement. Forty cases on layers were searched again, from another seed and with twice the effort. In r²SCAN+rVV10, 76 bound states moved by 0.06 eV on average (5% of the binding), and three were lower by 0.2 to 0.9 eV. 126 reactions' tops moved by 0.15 eV (13% of their mean distance from the gas's level): 12 were lower by 0.2 to 1.3 eV, and 14 higher by 0.2 to 1.0. So the fastest rate at 250 °C moved over a hundredfold on 17 of 75 faces. Both searches share their potentials and their rules for sites, and can miss the same path. These are calculated steps on ideal slabs, and no forecast of whether or where a film grows, even where the methods agree. A rule that we built on such steps called 22 of 50 published cases of selective deposition rightly (44%), where always saying “no selectivity” gets 25."], "members": [{"member": "amorphous SiO₂ with 4.1 OH per nm²", "r²SCAN+rVV10": -0.66, "rev-vdW-DF2": -0.57, "optB88-vdW": -0.95, "HSE06-D3(BJ)": -0.65, "ωB97M-V": -0.81}, {"member": "amorphous Si₃N₄ with 4.3 NH₂ and 4.3 NH per nm²", "r²SCAN+rVV10": -0.64, "rev-vdW-DF2": -0.58, "optB88-vdW": -0.85, "HSE06-D3(BJ)": -0.64, "ωB97M-V": -0.73}, {"member": "bare Cu(111)", "r²SCAN+rVV10": -0.55, "rev-vdW-DF2": -0.49, "optB88-vdW": -0.72}, {"member": "bare Ru(0001)", "r²SCAN+rVV10": -0.67, "rev-vdW-DF2": -0.58, "optB88-vdW": -0.85}, {"member": "methylated amorphous SiO₂ (a model of SiOCH), with 2.8 Si–CH₃ and 1.4 OH per nm²", "r²SCAN+rVV10": -0.74, "rev-vdW-DF2": -0.69, "optB88-vdW": -0.99, "HSE06-D3(BJ)": -0.84, "ωB97M-V": -0.85}]}, {"quantity": "the energy of the fastest reaction's top on the full layer, from the reactants, in eV", "methods_and_checks": ["Plane-wave PAW DFT on slabs in the DFT code. Learned potentials proposed the structures, r²SCAN+rVV10 converged them, and any other method is a single point on those. Energies have no zero-point terms. Each member has the fastest of its searched reactions, by transition-state theory at 250 °C and 10 Pa, so the sort can change along the series. A product can fall back until its by-product leaves, or until a further step uses it up, which is assumed to take a second. An H atom that splits off an arriving molecule on a metal is assumed not to return. The layer is one packing in a small periodic cell, on an ideal slab, and a missing molecule repeats in every cell. A real layer has a range of gaps, and boundaries and dirt, and can spread aside to make room. A co-reactant can also change it, as by hydrolysing a silane's remaining ligands. So these numbers don't say whether a real film grows. No barrier in a layer has been checked against a measurement. Forty cases on layers were searched again, from another seed and with twice the effort. In r²SCAN+rVV10, 76 bound states moved by 0.06 eV on average (5% of the binding), and three were lower by 0.2 to 0.9 eV. 126 reactions' tops moved by 0.15 eV (13% of their mean distance from the gas's level): 12 were lower by 0.2 to 1.3 eV, and 14 higher by 0.2 to 1.0. So the fastest rate at 250 °C moved over a hundredfold on 17 of 75 faces. Both searches share their potentials and their rules for sites, and can miss the same path. These are calculated steps on ideal slabs, and no forecast of whether or where a film grows, even where the methods agree. A rule that we built on such steps called 22 of 50 published cases of selective deposition rightly (44%), where always saying “no selectivity” gets 25."], "members": [{"member": "amorphous SiO₂ with 4.1 OH per nm²", "note": "O–H* + Ru(EtCp)₂ → O–Ru(EtCp)* + EtCpH.", "r²SCAN+rVV10": 2.68, "rev-vdW-DF2": 2.77, "optB88-vdW": 2.19, "HSE06-D3(BJ)": 2.9, "ωB97M-V": 2.73}, {"member": "amorphous Si₃N₄ with 4.3 NH₂ and 4.3 NH per nm²", "note": "[C₅H₉O₂]* + Ru(EtCp)₂ → EtCp* + [C₅H₉O₂]Ru(EtCp), where the inhibitor's group is in square brackets. Its top is a constrained structure, and no saddle. Somewhere on its path other bonds changed too, or an inhibitor was pushed up.", "rev-vdW-DF2": 8.62, "optB88-vdW": 8.37, "HSE06-D3(BJ)": 9.24, "ωB97M-V": 8.72}, {"member": "bare Cu(111)", "note": "Ru(EtCp)₂ → C₁₄H₁₇Ru* + H*, by C–H scission. Somewhere on its path inhibitors have moved across the face, with no barrier calculated for that.", "r²SCAN+rVV10": 1.51, "rev-vdW-DF2": 1.94, "optB88-vdW": 1.7}, {"member": "bare Ru(0001)", "note": "Ru(EtCp)₂ → C₁₄H₁₇Ru* + H*, by C–H scission. Somewhere on its path inhibitors have moved across the face, with no barrier calculated for that.", "r²SCAN+rVV10": 0.43, "rev-vdW-DF2": 0.78, "optB88-vdW": 0.55}, {"member": "methylated amorphous SiO₂ (a model of SiOCH), with 2.8 Si–CH₃ and 1.4 OH per nm²", "note": "O–H* + Ru(EtCp)₂ → O–Ru(EtCp)* + EtCpH.", "r²SCAN+rVV10": 1.8, "rev-vdW-DF2": 1.8, "optB88-vdW": 1.35, "HSE06-D3(BJ)": 1.92, "ωB97M-V": 2.01}]}, {"quantity": "the whole precursor's adsorption energy on the layer with one molecule missing, in eV", "methods_and_checks": ["Plane-wave PAW DFT on slabs in the DFT code. Learned potentials proposed the structures, r²SCAN+rVV10 converged them, and any other method is a single point on those. Energies have no zero-point terms. Each member has the fastest of its searched reactions, by transition-state theory at 250 °C and 10 Pa, so the sort can change along the series. A product can fall back until its by-product leaves, or until a further step uses it up, which is assumed to take a second. An H atom that splits off an arriving molecule on a metal is assumed not to return. The layer is one packing in a small periodic cell, on an ideal slab, and a missing molecule repeats in every cell. A real layer has a range of gaps, and boundaries and dirt, and can spread aside to make room. A co-reactant can also change it, as by hydrolysing a silane's remaining ligands. So these numbers don't say whether a real film grows. No barrier in a layer has been checked against a measurement. Forty cases on layers were searched again, from another seed and with twice the effort. In r²SCAN+rVV10, 76 bound states moved by 0.06 eV on average (5% of the binding), and three were lower by 0.2 to 0.9 eV. 126 reactions' tops moved by 0.15 eV (13% of their mean distance from the gas's level): 12 were lower by 0.2 to 1.3 eV, and 14 higher by 0.2 to 1.0. So the fastest rate at 250 °C moved over a hundredfold on 17 of 75 faces. Both searches share their potentials and their rules for sites, and can miss the same path. These are calculated steps on ideal slabs, and no forecast of whether or where a film grows, even where the methods agree. A rule that we built on such steps called 22 of 50 published cases of selective deposition rightly (44%), where always saying “no selectivity” gets 25."], "members": [{"member": "amorphous SiO₂ with 4.1 OH per nm²", "r²SCAN+rVV10": -0.95, "rev-vdW-DF2": -0.9, "optB88-vdW": -1.29, "HSE06-D3(BJ)": -1.02, "ωB97M-V": -1.08}, {"member": "amorphous Si₃N₄ with 4.3 NH₂ and 4.3 NH per nm²", "r²SCAN+rVV10": -0.84, "rev-vdW-DF2": -0.74, "optB88-vdW": -1.11, "HSE06-D3(BJ)": -0.85, "ωB97M-V": -1.02}, {"member": "bare Cu(111)", "r²SCAN+rVV10": -0.82, "rev-vdW-DF2": -0.39, "optB88-vdW": -0.8}, {"member": "bare Ru(0001)", "r²SCAN+rVV10": -0.65, "rev-vdW-DF2": -0.51, "optB88-vdW": -0.81}]}, {"quantity": "the energy of the fastest reaction's top on the layer with one molecule missing, from the reactants, in eV", "methods_and_checks": ["Plane-wave PAW DFT on slabs in the DFT code. Learned potentials proposed the structures, r²SCAN+rVV10 converged them, and any other method is a single point on those. Energies have no zero-point terms. Each member has the fastest of its searched reactions, by transition-state theory at 250 °C and 10 Pa, so the sort can change along the series. A product can fall back until its by-product leaves, or until a further step uses it up, which is assumed to take a second. An H atom that splits off an arriving molecule on a metal is assumed not to return. The layer is one packing in a small periodic cell, on an ideal slab, and a missing molecule repeats in every cell. A real layer has a range of gaps, and boundaries and dirt, and can spread aside to make room. A co-reactant can also change it, as by hydrolysing a silane's remaining ligands. So these numbers don't say whether a real film grows. No barrier in a layer has been checked against a measurement. Forty cases on layers were searched again, from another seed and with twice the effort. In r²SCAN+rVV10, 76 bound states moved by 0.06 eV on average (5% of the binding), and three were lower by 0.2 to 0.9 eV. 126 reactions' tops moved by 0.15 eV (13% of their mean distance from the gas's level): 12 were lower by 0.2 to 1.3 eV, and 14 higher by 0.2 to 1.0. So the fastest rate at 250 °C moved over a hundredfold on 17 of 75 faces. Both searches share their potentials and their rules for sites, and can miss the same path. These are calculated steps on ideal slabs, and no forecast of whether or where a film grows, even where the methods agree. A rule that we built on such steps called 22 of 50 published cases of selective deposition rightly (44%), where always saying “no selectivity” gets 25."], "members": [{"member": "amorphous SiO₂ with 4.1 OH per nm²", "note": "O–H* + Ru(EtCp)₂ → O–Ru(EtCp)* + EtCpH.", "r²SCAN+rVV10": 1.1, "rev-vdW-DF2": 1.2, "optB88-vdW": 0.69, "HSE06-D3(BJ)": 1.27, "ωB97M-V": 1.25}, {"member": "amorphous Si₃N₄ with 4.3 NH₂ and 4.3 NH per nm²", "note": "N–H* + Ru(EtCp)₂ → N–Ru(EtCp)* + EtCpH.", "r²SCAN+rVV10": 3.26, "rev-vdW-DF2": 3.46, "optB88-vdW": 3.01, "HSE06-D3(BJ)": 3.58, "ωB97M-V": 3.41}, {"member": "bare Cu(111)", "note": "Ru(EtCp)₂ → C₁₄H₁₇Ru* + H*, by C–H scission. Somewhere on its path inhibitors have moved across the face, with no barrier calculated for that.", "r²SCAN+rVV10": 0.49, "rev-vdW-DF2": 0.83, "optB88-vdW": 0.48}, {"member": "bare Ru(0001)", "note": "Ru(EtCp)₂ → C₁₄H₁₇Ru* + H*, by C–H scission. Somewhere on its path inhibitors have moved across the face, with no barrier calculated for that.", "r²SCAN+rVV10": 0.22, "rev-vdW-DF2": 0.56, "optB88-vdW": 0.37}]}]}